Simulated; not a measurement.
{"property": "how strain changes a point defect's energies", "host": "In0.5Ga0.5As ordered in (001) planes", "formula": "InGaAs2", "defect": "an interstitial H", "symbol": "H_i", "method": "Plane-wave PAW DFT, in a supercell of 256 sites with one k-point away from Γ, Gaussian smearing of 0.01 eV and no symmetry, at 0 K and without vibrations, dispersion or spin–orbit coupling. Each charge starts from its own lowest site, structure and spin, which a search of many sites, rebonded shapes and random moves had found in r²SCAN and HSE06, without strain and with an older build. HSE06 relaxed the atoms to 0.005 eV/Å without strain, and to 0.01 at each strain of the series. DD-r²SCAN and r²SCAN each moved the atoms again, without strain. Each method has its own lattice and elastic constants, and its cutoff's middle is 510 eV in HSE06, 570 eV in DD-r²SCAN and 570 eV in r²SCAN. DD-r²SCAN is a dielectric-dependent global hybrid on r²SCAN, whose 8.0% of exact exchange is the inverse of r²SCAN's optical permittivity. Each relaxed cell was searched for lower electronic states. A strained one starts from the unstrained structure and magnetic order, so another form may come lower under strain. Dipoles come from the stress less the perfect supercell's, averaged over the defect's own symmetry. Charged formation energies have Kumagai and Oba's correction, with r²SCAN's static permittivity and its slope in the strain. Their dipoles take the band edge's own slope, in place of the program's estimated offset.", "known_error": "Against measurements, and as a share of their mean size, HSE06 missed the volumes of 12 dopants in Si, Ge, GaAs and diamond by 20% on average, the pressure shifts of 16 levels in Si, Ge, GaAs and InP by 19%, and the traceless dipoles of 6 defects in Si and diamond by 26%, with every clear sign right. Most of those levels' shifts are largely the band's own. No other host was checked, and so no oxide or nitride.", "definitions": "Strain and stress are positive in tension. The conventional cell's a lies along x and its b in the plane of x and y, and tensors are listed as xx, yy, zz, yz, xz and xy. The elastic dipole is minus the formation energy's slope in the strain, with the atoms' chemical potentials fixed. The relaxation volume is that energy's slope in the pressure, where 1 Å³ is 6.24 meV/GPa. It's the crystal's change of volume at a fixed number of sites. An atom's listed neighbours are only its nearest, and may leave out bonds that are over about a tenth longer. This ordered cell's [1 0 0] is zinc blende's [1 1 0]. A charged defect's values depend on where its electrons go, and have the Fermi level tied to the valence band's top unless they name the conduction band. Where a strain splits either edge, dipoles and slopes take its mean, while the series takes the highest valence state and the lowest conduction one. Under biaxial strain the crystal is a film on the named plane with a free face, and under uniaxial stress a bar along the named direction with free sides, both by linear elasticity. Slopes are for the printed orientation under each equivalent plane or direction. The series takes at each sign the one that lowers the energy most, as if the defect could turn. The values hold only for the printed form and its copies under the host's symmetry. Any form on an unlike site or along an unlike bond wasn't strained, though it can lie close in energy and have slopes of the other sign.", "notes": ["In HSE06's lowest form at the charge +1, the H that has 1 As at 1.53 Å also has 1 Ga at 2.01 Å, at the bond's other end."], "host_crystal": {"space_group": "P-4m2", "a_b_c_Å": {"HSE06": [4.16, 4.16, 5.926], "DD-r²SCAN": [4.145, 4.145, 5.91], "r²SCAN": [4.153, 4.153, 5.922]}, "volume_per_atom_Å3": {"HSE06": 25.64, "DD-r²SCAN": 25.38, "r²SCAN": 25.54}, "bulk_modulus_GPa": {"HSE06": 64, "DD-r²SCAN": 66, "r²SCAN": 64}, "elastic_constants_in_HSE06_GPa": {"C11": 119, "C12": 24, "C13": 47, "C33": 100, "C44": 47, "C66": 25}, "band_gap_eV": {"HSE06": 0.61, "DD-r²SCAN": 0.67, "r²SCAN": 0.3}, "gap_under_pressure_meV_per_GPa": {"HSE06": 103.5, "DD-r²SCAN": 99.6, "r²SCAN": 96.0}, "dipole_to_add_per_unit_charge_for_the_conduction_band_in_HSE06_eV": [5.8, 5.8, 8.3, 0.0, 0.0, 0.0]}, "states": [{"charge": 1, "net_spin_μB": 0, "structure_in_HSE06": {"point_group_within_0.04_Å": "m", "in_words": "One H lies between the sites, with 1 As at 1.53 Å. The host's other largest moves are Ga by 0.58 Å and As by 0.46 Å.", "nearest_atoms_Å": ["H 0.00 0.00 0.00", "As -1.20 0.00 -0.96", "Ga 1.77 0.00 0.96"]}, "Bader_charges_and_volumes_in_HSE06": "H -0.32 e and 8.2 Å³; the perfect host's As -0.83 e and 31.3 Å³; the perfect host's Ga +0.82 e and 17.1 Å³; the perfect host's In +0.84 e and 22.8 Å³", "elastic_dipole_eV": {"HSE06": [9.3, 5.1, 3.5, 0.0, 1.4, 0.0], "DD-r²SCAN": [9.2, 5.1, 3.5, 0.0, 1.3, 0.0], "r²SCAN": [9.0, 5.1, 3.5, 0.0, 1.3, 0.0]}, "relaxation_volume_Å3": {"HSE06": 15.1, "DD-r²SCAN": 14.6, "r²SCAN": 14.8}, "relaxation_volume_with_the_Fermi_level_at_the_conduction_band_Å3": {"HSE06": 31.7, "DD-r²SCAN": 30.5, "r²SCAN": 30.2}, "slopes_of_the_formation_energy": {"meV_per_%_of_biaxial_strain": {"(0 0 1)": {"HSE06": -111, "DD-r²SCAN": -109, "r²SCAN": -107}}, "meV_per_%_of_strain_under_uniaxial_stress": {"[1 0 0]": {"HSE06": -76, "DD-r²SCAN": -74, "r²SCAN": -72}, "[0 1 0]": {"HSE06": -33, "DD-r²SCAN": -33, "r²SCAN": -33}}}}], "agreement_of_the_methods": "Each of the defect's volumes and slopes has 3 methods. Of the 5 that aren't close to zero, they agree on every sign, and their range is a median 4% of the largest size. With r²SCAN in a supercell of 408 sites with its own shape and k-point, the relaxation volume of the charge +1 is 14.8 Å³ against 14.8, which differs by 0% of the host's volume per atom. Its dipole's components change by up to 0.0 eV and its principal values by 0.0, of at most 9.2.", "series_in_HSE06": {"hydrostatic_pressure": {"volume_change_%": [-1.5, 0.0, 1.5], "pressure_GPa": [1.0, 0.0, -0.92], "band_gap_eV": [0.708, 0.608, 0.509], "charge_+1": {"change_in_formation_energy_meV": [91, 0, -88], "the_same_at_the_conduction_band_meV": [191, 0, -188], "mean_distance_from_H_to_its_1_nearest_As_Å": [1.532, 1.534, 1.535]}}, "biaxial_strain_on_(0 0 1)": {"strain_%": [-2.0, -1.0, 0.0, 1.0, 2.0], "stress_GPa": [-2.12, -1.02, 0.0, 0.96, 1.85], "volume_change_per_unit_strain": 1.05, "band_gap_eV": [0.675, 0.645, 0.608, 0.566, 0.484], "rise_of_the_valence_top_beyond_its_mean_slope_meV": [5, 0, 0, 3, 44], "what_spin–orbit_coupling_would_add_to_that_rise_meV": [0, 0, 0, 0, -11], "charge_+1": {"change_in_formation_energy_meV": [219, 110, 0, -110, -183], "the_same_at_the_conduction_band_meV": [286, 146, 0, -152, -307], "mean_distance_from_H_to_its_1_nearest_As_Å": [1.532, 1.533, 1.534, 1.534, 1.534]}}, "uniaxial_stress_along_[1 0 0]_unless_another_is_named": {"strain_%": [-1.0, 0.0, 1.0], "stress_GPa": [-0.99, 0.0, 0.95], "volume_change_per_unit_strain": 0.52, "band_gap_eV": [0.587, 0.608, 0.552], "rise_of_the_valence_top_beyond_its_mean_slope_meV": [39, 0, 37], "what_spin–orbit_coupling_would_add_to_that_rise_meV": [-29, 0, -25], "charge_+1": {"direction": ["[0 1 0]", null, "[1 0 0]"], "change_in_formation_energy_meV": [72, 0, -40], "the_same_at_the_conduction_band_meV": [50, 0, -97], "mean_distance_from_H_to_its_1_nearest_As_Å": [1.534, 1.534, 1.534]}}}, "run_times": ["HSE06 relaxation and search for lower states of the perfect supercell, in the DFT code (256 atoms): 148 s on one H200.", "HSE06 relaxation and search for lower states, in the DFT code (257 atoms): 162 s on one H200.", "HSE06 relaxations and searches for lower states under strain of the perfect supercell, in the DFT code, 4 runs (256 atoms): 276 to 542 s each on one H200.", "HSE06 relaxations and searches for lower states under strain, in the DFT code (257 atoms): 1,231 s on one H200.", "DD-r²SCAN relaxation and search for lower states of the perfect supercell, in the DFT code (256 atoms): 181 s on one H200.", "DD-r²SCAN relaxation and search for lower states, in the DFT code (257 atoms): 208 s on one H200.", "r²SCAN relaxation and search for lower states of the perfect supercell, in the DFT code, 2 runs (256 to 408 atoms): 407 to 1,467 s each on 32 vCPUs (AMD EPYC, Intel Xeon).", "r²SCAN relaxation and search for lower states, in the DFT code, 2 runs (257 to 409 atoms): 516 to 1,399 s each on 32 vCPUs (AMD EPYC, Intel Xeon).", "r²SCAN relaxation and search for lower states of the perfect supercell, in the DFT code, in which at least one calculation stopped for want of memory (408 atoms): 414 s on 32 vCPUs (AMD EPYC).", "r²SCAN relaxation and search for lower states, in the DFT code, in which at least one calculation stopped for want of memory: 395 s on 32 vCPUs (AMD EPYC)."]}